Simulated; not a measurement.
{"series": "Sn clusters on bare GaN(10-10)", "what_changes": "the number of atoms", "about": "These values are gathered from the members' own records, and the series may have further members that aren't given here. A pair of members is compared in the methods that have both. The methods disagree on it if two put it in opposite orders, each by more than any stated margin, and it's otherwise too close to tell if one is within that margin. Signs are counted likewise. A percentage is null where the mean size is within the margin. Agreement between methods doesn't show that they're right.", "quantities": [{"quantity": "binding of the last atom, against a lone adatom, in eV", "methods_and_checks": ["Slab DFT in our DFT code, on the lowest flat and heaped clusters that a search with learned potentials and DFT found. Each semilocal method relaxed those, and any hybrid's or VASP's values are single points. A positive binding is a gain. One that breaks or much stretches a bond of the slab counts as reacted, and is used only where no other was found, or where most clusters react. A cluster is heaped if an atom sits on top of others, or stands over 1.2 Å above one and clearly further from the slab, so an upright one counts. Any other is called flat, and can be tilted, puckered or even three-dimensional. Either may be a saddle. This method missed our own marks against measurements. In r²SCAN+rVV10, dimers' binding on metals had a median error of 47% (0.09 eV; always guessing the measured median gives 34%), too strong in 6 of 14, with the right sign in 10 of 11 changes over 0.1 eV. Lone atoms' binding, nearly all on metals, had a median error of 26% (0.53 eV; always guessing the measured median gives 15%), too strong in 21 of 26, with the right sign in 48 of 62 changes over 0.1 eV. Whether the flat cluster of six is the lower gave the observed wetting in 50 of 59 pairs, and wrongly said 'wets' in 9 and 'does not wet' in 0, while guessing that metals alone are wetted gets 50. No nitride, silica or passivated face was among these. The search can miss a form's lowest cluster, and the slab, its mesh or a sheet's cell can be too small. A search of twice the effort from another seed, on 25 random pairs whose surface mostly stays intact, ended over 0.1 eV lower for 8 of 129 structures and as much higher for 1 (by at most 1.2 eV, or 11% of that one's binding against free atoms). It found 6 forms that the first hadn't, and missed 3. With a denser mesh (and a metal one layer thicker) or a wider sheet, the binding per atom of 12 clusters of four against free atoms moved by at most 0.09 eV (2%). Heaped less flat moved by at most 0.11 eV (10% of its mean size), but for one case whose new search missed the lowest heap, by 2.0 eV."], "members": [{"member": "2 atoms", "note": "Its own record lists doubts.", "r²SCAN+rVV10": 0.68, "PBEsol": 0.79, "rev-vdW-DF2": 0.54, "HSE06+D3(BJ)": 0.58}, {"member": "3 atoms", "note": "Its own record lists doubts.", "r²SCAN+rVV10": 0.99, "PBEsol": 0.96, "rev-vdW-DF2": 0.82}, {"member": "4 atoms", "note": "Its own record lists doubts.", "r²SCAN+rVV10": 1.24, "PBEsol": 1.25, "rev-vdW-DF2": 1.13}], "agreement": {"margin": 0.05, "all methods": {"on_each_member's_sign": {"agree": 3, "disagree": 0}, "on_each_pair's_order": {"agree": 3, "disagree": 0}}, "PBEsol against r²SCAN+rVV10": {"on_each_member's_sign": {"agree": 3, "disagree": 0}, "on_each_pair's_order": {"agree": 3, "disagree": 0}, "mean_difference": 0.03, "mean_absolute_difference_as_percent_of_the_mean_size": 5.2, "mean_absolute_difference_in_changes_between_members_as_percent_of_their_mean_size": 25.0}, "rev-vdW-DF2 against r²SCAN+rVV10": {"on_each_member's_sign": {"agree": 3, "disagree": 0}, "on_each_pair's_order": {"agree": 3, "disagree": 0}, "mean_difference": -0.14, "mean_absolute_difference_as_percent_of_the_mean_size": 14.4, "mean_absolute_difference_in_changes_between_members_as_percent_of_their_mean_size": 10.7}}}, {"quantity": "heaped less flat, for the whole cluster (positive if flat is lower), in eV", "methods_and_checks": ["Slab DFT in our DFT code, on the lowest flat and heaped clusters that a search with learned potentials and DFT found. Each semilocal method relaxed those, and any hybrid's or VASP's values are single points. A positive binding is a gain. One that breaks or much stretches a bond of the slab counts as reacted, and is used only where no other was found, or where most clusters react. A cluster is heaped if an atom sits on top of others, or stands over 1.2 Å above one and clearly further from the slab, so an upright one counts. Any other is called flat, and can be tilted, puckered or even three-dimensional. Either may be a saddle. This method missed our own marks against measurements. In r²SCAN+rVV10, dimers' binding on metals had a median error of 47% (0.09 eV; always guessing the measured median gives 34%), too strong in 6 of 14, with the right sign in 10 of 11 changes over 0.1 eV. Lone atoms' binding, nearly all on metals, had a median error of 26% (0.53 eV; always guessing the measured median gives 15%), too strong in 21 of 26, with the right sign in 48 of 62 changes over 0.1 eV. Whether the flat cluster of six is the lower gave the observed wetting in 50 of 59 pairs, and wrongly said 'wets' in 9 and 'does not wet' in 0, while guessing that metals alone are wetted gets 50. No nitride, silica or passivated face was among these. The search can miss a form's lowest cluster, and the slab, its mesh or a sheet's cell can be too small. A search of twice the effort from another seed, on 25 random pairs whose surface mostly stays intact, ended over 0.1 eV lower for 8 of 129 structures and as much higher for 1 (by at most 1.2 eV, or 11% of that one's binding against free atoms). It found 6 forms that the first hadn't, and missed 3. With a denser mesh (and a metal one layer thicker) or a wider sheet, the binding per atom of 12 clusters of four against free atoms moved by at most 0.09 eV (2%). Heaped less flat moved by at most 0.11 eV (10% of its mean size), but for one case whose new search missed the lowest heap, by 2.0 eV."], "members": [{"member": "3 atoms", "note": "Its own record lists doubts.", "r²SCAN+rVV10": 1.39, "PBEsol": 1.25, "rev-vdW-DF2": 1.37}, {"member": "4 atoms", "note": "Its own record lists doubts.", "r²SCAN+rVV10": 1.43, "PBEsol": 1.2, "rev-vdW-DF2": 1.46, "HSE06+D3(BJ)": 1.41}], "agreement": {"margin": 0.05, "all methods": {"on_each_member's_sign": {"agree": 2, "disagree": 0}, "on_each_pair's_order": {"agree": 0, "disagree": 0, "too_close_to_tell": 1}}, "PBEsol against r²SCAN+rVV10": {"on_each_member's_sign": {"agree": 2, "disagree": 0}, "on_each_pair's_order": {"agree": 0, "disagree": 0, "too_close_to_tell": 1}, "mean_difference": -0.185, "mean_absolute_difference_as_percent_of_the_mean_size": 13.1, "mean_absolute_difference_in_changes_between_members_as_percent_of_their_mean_size": null}, "rev-vdW-DF2 against r²SCAN+rVV10": {"on_each_member's_sign": {"agree": 2, "disagree": 0}, "on_each_pair's_order": {"agree": 0, "disagree": 0, "too_close_to_tell": 1}, "mean_difference": 0.005, "mean_absolute_difference_as_percent_of_the_mean_size": 1.8, "mean_absolute_difference_in_changes_between_members_as_percent_of_their_mean_size": null}}}]}